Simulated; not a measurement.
{"series": "Diffusion of Rh along grain boundaries of Ru (hcp)", "what_changes": "the boundary", "about": "These values are gathered from the members' own records, and the series may have further members that aren't given here. A pair of members is compared in the methods that have both. The methods disagree on it if two put it in opposite orders, each by more than any stated margin, and it's otherwise too close to tell if one is within that margin. Signs are counted likewise. A percentage is null where the mean size is within the margin. Agreement between methods doesn't show that they're right.", "quantities": [{"quantity": "activation energy in the easiest direction, in eV", "methods_and_checks": ["r²SCAN forms and saddles in the DFT code, from a learned potential's search, with the other methods as single points on those structures, scaled to their own lattices. They're at 0 K, with one defect in a small periodic cell. Each activation energy counts from the lowest state in its own cell, so a boundary that binds the mover can have a higher one than the crystal and still carry more. H, B, C, N and O were made to travel only as interstitials. This sort missed its lab check, of activation energies in metals. Differences between guests in one metal were off by 0.41 eV, or 148% of their measured size. Differences between metals' self-diffusion were off by 0.50 eV, or 54% of their measured size. Most guests' measurements are of the triple product, which includes segregation, and were compared with the route's top over the guest in the perfect crystal. The median of three of our higher-energy boundaries stood for a polycrystal. Each was taken in its easiest direction, though a real polycrystal needs the harder ones too."], "members": [{"member": "(10-11)[1-210] symmetric tilt boundary", "r²SCAN": 3.8, "PBEsol": 4.02, "RPBE": 3.53}, {"member": "(11-22)[1-100] symmetric tilt boundary", "r²SCAN": 3.41, "PBEsol": 3.63, "RPBE": 3.18}, {"member": "(10-12)[1-210] symmetric tilt boundary", "r²SCAN": 3.8, "PBEsol": 4.01, "RPBE": 3.56}, {"member": "(11-21)[1-100] symmetric tilt boundary", "r²SCAN": 3.21, "PBEsol": 3.44, "RPBE": 3.0}, {"member": "Σ7 (21-30)[0001] symmetric tilt boundary", "note": "For Rh in place of Ru, with one Ru vacancy, at the boundary: in this narrow cell it can travel through its periodic image, by a closed row of displaced atoms or by leaving a part of itself behind, which is no lone defect's route. Such forms, and the hops whose proposed paths do so, were set aside. For Rh as an interstitial, or on a site beside an interstitial Ru atom, at the boundary: in this narrow cell it can travel through its periodic image, by a closed row of displaced atoms or by leaving a part of itself behind, which is no lone defect's route. Such forms, and the hops whose proposed paths do so, were set aside. For Rh as an interstitial, or on a site beside an interstitial Ru atom, at the boundary: its highest hop along [0001] moves 3 atoms at once, by 6.4 Å in all, in a cell only 8.3 Å wide, so its barrier may depend on that width.", "r²SCAN": 2.36, "PBEsol": 2.56, "RPBE": 2.25}], "agreement": {"margin": 0.05, "all methods": {"on_each_member's_sign": {"agree": 5, "disagree": 0}, "on_each_pair's_order": {"agree": 9, "disagree": 0, "too_close_to_tell": 1}}, "PBEsol against r²SCAN": {"on_each_member's_sign": {"agree": 5, "disagree": 0}, "on_each_pair's_order": {"agree": 9, "disagree": 0, "too_close_to_tell": 1}, "mean_difference": 0.216, "mean_absolute_difference_as_percent_of_the_mean_size": 6.5, "mean_absolute_difference_in_changes_between_members_as_percent_of_their_mean_size": 2.0}, "RPBE against r²SCAN": {"on_each_member's_sign": {"agree": 5, "disagree": 0}, "on_each_pair's_order": {"agree": 9, "disagree": 0, "too_close_to_tell": 1}, "mean_difference": -0.212, "mean_absolute_difference_as_percent_of_the_mean_size": 6.4, "mean_absolute_difference_in_changes_between_members_as_percent_of_their_mean_size": 10.1}}}, {"quantity": "segregation energy of the lowest state, in eV (negative where it's bound)", "methods_and_checks": ["r²SCAN forms and saddles in the DFT code, from a learned potential's search, with the other methods as single points on those structures, scaled to their own lattices. They're at 0 K, with one defect in a small periodic cell. Each activation energy counts from the lowest state in its own cell, so a boundary that binds the mover can have a higher one than the crystal and still carry more. H, B, C, N and O were made to travel only as interstitials. This sort missed its lab check, of activation energies in metals. Differences between guests in one metal were off by 0.41 eV, or 148% of their measured size. Differences between metals' self-diffusion were off by 0.50 eV, or 54% of their measured size. Most guests' measurements are of the triple product, which includes segregation, and were compared with the route's top over the guest in the perfect crystal. The median of three of our higher-energy boundaries stood for a polycrystal. Each was taken in its easiest direction, though a real polycrystal needs the harder ones too."], "members": [{"member": "(10-11)[1-210] symmetric tilt boundary", "r²SCAN": -0.03, "PBEsol": -0.03, "RPBE": -0.03}, {"member": "(11-22)[1-100] symmetric tilt boundary", "r²SCAN": -0.07, "PBEsol": -0.06, "RPBE": -0.07}, {"member": "(10-12)[1-210] symmetric tilt boundary", "r²SCAN": -0.09, "PBEsol": -0.08, "RPBE": -0.09}, {"member": "(11-21)[1-100] symmetric tilt boundary", "r²SCAN": -0.08, "PBEsol": -0.08, "RPBE": -0.07}, {"member": "Σ7 (21-30)[0001] symmetric tilt boundary", "note": "For Rh in place of Ru, with one Ru vacancy, at the boundary: in this narrow cell it can travel through its periodic image, by a closed row of displaced atoms or by leaving a part of itself behind, which is no lone defect's route. Such forms, and the hops whose proposed paths do so, were set aside. For Rh as an interstitial, or on a site beside an interstitial Ru atom, at the boundary: in this narrow cell it can travel through its periodic image, by a closed row of displaced atoms or by leaving a part of itself behind, which is no lone defect's route. Such forms, and the hops whose proposed paths do so, were set aside. For Rh as an interstitial, or on a site beside an interstitial Ru atom, at the boundary: its highest hop along [0001] moves 3 atoms at once, by 6.4 Å in all, in a cell only 8.3 Å wide, so its barrier may depend on that width.", "r²SCAN": -0.25, "PBEsol": -0.23, "RPBE": -0.25}], "agreement": {"margin": 0.05, "all methods": {"on_each_member's_sign": {"agree": 4, "disagree": 0, "too_close_to_tell": 1}, "on_each_pair's_order": {"agree": 4, "disagree": 0, "too_close_to_tell": 6}}, "PBEsol against r²SCAN": {"on_each_member's_sign": {"agree": 4, "disagree": 0, "too_close_to_tell": 1}, "on_each_pair's_order": {"agree": 4, "disagree": 0, "too_close_to_tell": 6}, "mean_difference": 0.008, "mean_absolute_difference_as_percent_of_the_mean_size": 7.7, "mean_absolute_difference_in_changes_between_members_as_percent_of_their_mean_size": 10.9}, "RPBE against r²SCAN": {"on_each_member's_sign": {"agree": 4, "disagree": 0, "too_close_to_tell": 1}, "on_each_pair's_order": {"agree": 5, "disagree": 0, "too_close_to_tell": 5}, "mean_difference": 0.002, "mean_absolute_difference_as_percent_of_the_mean_size": 1.9, "mean_absolute_difference_in_changes_between_members_as_percent_of_their_mean_size": 4.3}}}, {"quantity": "activation energy in the easiest direction less the perfect crystal's, in eV", "methods_and_checks": ["r²SCAN forms and saddles in the DFT code, from a learned potential's search, with the other methods as single points on those structures, scaled to their own lattices. They're at 0 K, with one defect in a small periodic cell. Each activation energy counts from the lowest state in its own cell, so a boundary that binds the mover can have a higher one than the crystal and still carry more. H, B, C, N and O were made to travel only as interstitials. This sort missed its lab check, of activation energies in metals. Differences between guests in one metal were off by 0.41 eV, or 148% of their measured size. Differences between metals' self-diffusion were off by 0.50 eV, or 54% of their measured size. Most guests' measurements are of the triple product, which includes segregation, and were compared with the route's top over the guest in the perfect crystal. The median of three of our higher-energy boundaries stood for a polycrystal. Each was taken in its easiest direction, though a real polycrystal needs the harder ones too."], "members": [{"member": "(10-11)[1-210] symmetric tilt boundary", "r²SCAN": -1.36, "PBEsol": -1.44, "RPBE": -1.27}, {"member": "(11-22)[1-100] symmetric tilt boundary", "r²SCAN": -1.75, "PBEsol": -1.83, "RPBE": -1.62}, {"member": "(10-12)[1-210] symmetric tilt boundary", "r²SCAN": -1.36, "PBEsol": -1.45, "RPBE": -1.24}, {"member": "(11-21)[1-100] symmetric tilt boundary", "r²SCAN": -1.95, "PBEsol": -2.02, "RPBE": -1.8}, {"member": "Σ7 (21-30)[0001] symmetric tilt boundary", "note": "For Rh in place of Ru, with one Ru vacancy, at the boundary: in this narrow cell it can travel through its periodic image, by a closed row of displaced atoms or by leaving a part of itself behind, which is no lone defect's route. Such forms, and the hops whose proposed paths do so, were set aside. For Rh as an interstitial, or on a site beside an interstitial Ru atom, at the boundary: in this narrow cell it can travel through its periodic image, by a closed row of displaced atoms or by leaving a part of itself behind, which is no lone defect's route. Such forms, and the hops whose proposed paths do so, were set aside. For Rh as an interstitial, or on a site beside an interstitial Ru atom, at the boundary: its highest hop along [0001] moves 3 atoms at once, by 6.4 Å in all, in a cell only 8.3 Å wide, so its barrier may depend on that width.", "r²SCAN": -2.8, "PBEsol": -2.9, "RPBE": -2.55}], "agreement": {"margin": 0.05, "all methods": {"on_each_member's_sign": {"agree": 5, "disagree": 0}, "on_each_pair's_order": {"agree": 9, "disagree": 0, "too_close_to_tell": 1}}, "PBEsol against r²SCAN": {"on_each_member's_sign": {"agree": 5, "disagree": 0}, "on_each_pair's_order": {"agree": 9, "disagree": 0, "too_close_to_tell": 1}, "mean_difference": -0.084, "mean_absolute_difference_as_percent_of_the_mean_size": 4.6, "mean_absolute_difference_in_changes_between_members_as_percent_of_their_mean_size": 2.0}, "RPBE against r²SCAN": {"on_each_member's_sign": {"agree": 5, "disagree": 0}, "on_each_pair's_order": {"agree": 9, "disagree": 0, "too_close_to_tell": 1}, "mean_difference": 0.148, "mean_absolute_difference_as_percent_of_the_mean_size": 8.0, "mean_absolute_difference_in_changes_between_members_as_percent_of_their_mean_size": 10.1}}}, {"quantity": "activation energy of that mover's dilute flux in the easiest direction less the perfect crystal's, in eV (with the segregation energy counted)", "methods_and_checks": ["r²SCAN forms and saddles in the DFT code, from a learned potential's search, with the other methods as single points on those structures, scaled to their own lattices. They're at 0 K, with one defect in a small periodic cell. Each activation energy counts from the lowest state in its own cell, so a boundary that binds the mover can have a higher one than the crystal and still carry more. H, B, C, N and O were made to travel only as interstitials. This sort missed its lab check, of activation energies in metals. Differences between guests in one metal were off by 0.41 eV, or 148% of their measured size. Differences between metals' self-diffusion were off by 0.50 eV, or 54% of their measured size. Most guests' measurements are of the triple product, which includes segregation, and were compared with the route's top over the guest in the perfect crystal. The median of three of our higher-energy boundaries stood for a polycrystal. Each was taken in its easiest direction, though a real polycrystal needs the harder ones too."], "members": [{"member": "(10-11)[1-210] symmetric tilt boundary", "r²SCAN": -1.39, "PBEsol": -1.47, "RPBE": -1.3}, {"member": "(11-22)[1-100] symmetric tilt boundary", "r²SCAN": -1.81, "PBEsol": -1.89, "RPBE": -1.68}, {"member": "(10-12)[1-210] symmetric tilt boundary", "r²SCAN": -1.45, "PBEsol": -1.53, "RPBE": -1.33}, {"member": "(11-21)[1-100] symmetric tilt boundary", "r²SCAN": -2.03, "PBEsol": -2.1, "RPBE": -1.88}, {"member": "Σ7 (21-30)[0001] symmetric tilt boundary", "note": "For Rh in place of Ru, with one Ru vacancy, at the boundary: in this narrow cell it can travel through its periodic image, by a closed row of displaced atoms or by leaving a part of itself behind, which is no lone defect's route. Such forms, and the hops whose proposed paths do so, were set aside. For Rh as an interstitial, or on a site beside an interstitial Ru atom, at the boundary: in this narrow cell it can travel through its periodic image, by a closed row of displaced atoms or by leaving a part of itself behind, which is no lone defect's route. Such forms, and the hops whose proposed paths do so, were set aside. For Rh as an interstitial, or on a site beside an interstitial Ru atom, at the boundary: its highest hop along [0001] moves 3 atoms at once, by 6.4 Å in all, in a cell only 8.3 Å wide, so its barrier may depend on that width.", "r²SCAN": -3.05, "PBEsol": -3.13, "RPBE": -2.8}], "agreement": {"margin": 0.05, "all methods": {"on_each_member's_sign": {"agree": 5, "disagree": 0}, "on_each_pair's_order": {"agree": 9, "disagree": 0, "too_close_to_tell": 1}}, "PBEsol against r²SCAN": {"on_each_member's_sign": {"agree": 5, "disagree": 0}, "on_each_pair's_order": {"agree": 10, "disagree": 0}, "mean_difference": -0.078, "mean_absolute_difference_as_percent_of_the_mean_size": 4.0, "mean_absolute_difference_in_changes_between_members_as_percent_of_their_mean_size": 0.5}, "RPBE against r²SCAN": {"on_each_member's_sign": {"agree": 5, "disagree": 0}, "on_each_pair's_order": {"agree": 9, "disagree": 0, "too_close_to_tell": 1}, "mean_difference": 0.148, "mean_absolute_difference_as_percent_of_the_mean_size": 7.6, "mean_absolute_difference_in_changes_between_members_as_percent_of_their_mean_size": 9.0}}}]}